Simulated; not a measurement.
{"property": "segregation of a dopant, solute or vacancy to a planar fault", "host": "SiC", "host_structure": "4H", "fault": "double Shockley stacking fault (6,2) on (0 0 0 1)", "guest": "Si on a site of C, neutral", "series": ["Guests on sites of C at the double Shockley stacking fault (6,2) on (0 0 0 1) in 4H-SiC"], "definition": "A segregation energy is that of the cell with the guest at a site, less that with it at the reference, 14.2 Å from the fault's middle. A negative one means that the fault binds the guest. The fault's numbers are Zhdanov's, counted towards the Si face. The record is for this charge alone, which needn't be the stable one. The perfect crystal has two unlike sites, and the reference is the lower, which is cubic. Far from the fault the hexagonal one lies 0.040 eV higher in r²SCAN, and that much of such a site's energy isn't the fault's doing.", "method": "r²SCAN in VASP 6.6.1, with plane waves and PAW, in a fixed periodic cell of 288 sites, in which the faults lie 30 Å apart and the guest 10.7 Å from its images. The learned potential PET-MAD, which knows no charge, relaxed 24 starts, with the guest or its neighbours pushed off each site. r²SCAN relaxed every atom, from each ideal site, shaken and without symmetry. It took the PAW files C and Si, and our own optimiser moved the atoms. Any Bader charges are critic2's, on VASP's grid, and any moments are within the PAW spheres. The plane waves had a cutoff of 500 eV, with Gaussian smearing of 0.01 eV, and energies are taken to zero width. The k-mesh was 2×2×1, shifted off Γ. Each final structure was run with and without spin, unless it had closed shells and a gap of over 0.4 eV, and the lower state kept. HSE06 and PBEsol repeated the main sites as single points on r²SCAN's structures, at 500 and 500 eV. The structures were scaled by 1.001 for PBEsol, which brings the pure host to that functional's own volume. HSE06 began from r²SCAN's spin, at the one k-point (¼, ¼, ¼) and with a coarser grid for the orbitals, and its energies add r²SCAN's change from those to its own mesh and grid. There is no spin–orbit coupling, and no vibration or temperature. Neighbours are listed out to 2.30 Å, or to 1.22 times the nearest one's distance if that is more. The clean fault's and the perfect crystal's values are from smaller cells, with their own meshes and cutoffs.", "known_errors": "No segregation energy has been checked against a measurement. Wider or longer cells moved ten guests' energies by 0.003 eV (3%) on average, and at most by 0.019. A search with about three times the starts, and harder shakes, changed one of 32 cases drawn at random by over 0.01 eV: an interstitial H, by 0.08. None of those guests had a lone pair. Any checks and tests that are quoted were made in another program, our DFT code, on like cells. On 33 cases in semiconductors, the two programs' segregation energies differed on average by 0.005 eV (2%) in r²SCAN and 0.004 (2%) in HSE06, and at most by 0.04 of 1.5 eV.", "segregation_energy_on_the_site_nearest_the_fault's_middle_eV": {"r2SCAN": 0.029, "HSE06": 0.025, "PBEsol": 0.033}, "agreement": "The methods agree on the sign. They span 0.008, or 28% of their mean size.", "lowest_site_near_the_fault": {"height_ang": -4.09, "segregation_energy_eV": {"r2SCAN": 0.021, "HSE06": 0.016, "PBEsol": 0.022}}, "sites": [{"height_ang": 0.94, "segregation_energy_eV": {"r2SCAN": 0.029, "HSE06": 0.025, "PBEsol": 0.033}, "r2SCAN": {"without_the_guest": {"stacking": "cubic", "neighbours_ang": "3 Si at 1.883, 1 Si at 1.888"}, "neighbours_ang": "3 Si at 2.143, 1 Si at 2.150", "move_off_the_site_ang": 0.01, "gap_on_a_mesh_that_misses_the_band_edges_eV": 1.98}}, {"height_ang": -1.57, "segregation_energy_eV": {"r2SCAN": 0.029, "HSE06": 0.024, "PBEsol": 0.032}, "r2SCAN": {"without_the_guest": {"stacking": "cubic", "neighbours_ang": "3 Si at 1.883, 1 Si at 1.888"}, "neighbours_ang": "3 Si at 2.143, 1 Si at 2.150", "move_off_the_site_ang": 0.01, "gap_on_a_mesh_that_misses_the_band_edges_eV": 1.95}}, {"height_ang": 3.46, "segregation_energy_eV": {"r2SCAN": 0.032}, "r2SCAN": {"without_the_guest": {"stacking": "cubic", "neighbours_ang": "3 Si at 1.883, 1 Si at 1.888"}, "neighbours_ang": "3 Si at 2.143, 1 Si at 2.149", "move_off_the_site_ang": 0.01, "gap_on_a_mesh_that_misses_the_band_edges_eV": 2.02}}, {"height_ang": -4.09, "segregation_energy_eV": {"r2SCAN": 0.021, "HSE06": 0.016, "PBEsol": 0.022}, "r2SCAN": {"without_the_guest": {"stacking": "cubic", "neighbours_ang": "4 Si at 1.884"}, "neighbours_ang": "3 Si at 2.143, 1 Si at 2.151", "move_off_the_site_ang": 0.01, "gap_on_a_mesh_that_misses_the_band_edges_eV": 1.93}}, {"height_ang": 13.53, "segregation_energy_eV": {"r2SCAN": 0.04}, "r2SCAN": {"without_the_guest": {"stacking": "hexagonal", "neighbours_ang": "3 Si at 1.882, 1 Si at 1.892"}, "neighbours_ang": "3 Si at 2.142, 1 Si at 2.163", "move_off_the_site_ang": 0.0, "gap_on_a_mesh_that_misses_the_band_edges_eV": 2.0}}, {"height_ang": -14.16, "role": "the reference", "stands_at_eV": 0.0, "r2SCAN": {"without_the_guest": {"stacking": "cubic", "neighbours_ang": "4 Si at 1.885"}, "neighbours_ang": "4 Si at 2.146", "move_off_the_site_ang": 0.02, "gap_on_a_mesh_that_misses_the_band_edges_eV": 1.98}}], "relaxation_volume_at_the_reference_from_the_cell's_pressure_r2SCAN_ang3": 15.7, "clean_fault_r2SCAN": {"energy_mJ_per_m2": -1.0, "expansion_along_the_normal_ang": -0.014, "volume_for_each_site_ang3": 10.31}, "perfect_crystal_r2SCAN": {"space_group": "P6_3mc (186)", "unstrained_cell_to_which_the_indices_refer": {"a_ang": 3.076, "b_ang": 3.076, "c_ang": 10.071, "alpha": 90.0, "beta": 90.0, "gamma": 120.0}, "bulk_modulus_at_fixed_shape_and_sites_GPa": 228, "unstrained_gap_on_its_own_denser_mesh_eV": 2.61}, "structures_r2SCAN": {"about": "The atoms are those nearest the guest, in Å from it, with z along the fault's normal.", "cell_ang": [[9.228, -5.328, 0.0], [0.0, 10.655, 0.0], [-1.538, 0.888, 30.199]], "at_a_height_of_0.94_ang": ["Si 0.000 0.000 0.000", "Si 1.746 1.009 0.725", "Si 0.000 -2.017 0.726", "Si -1.747 1.008 0.725", "Si 0.000 0.000 -2.150", "C 1.576 2.727 0.006", "C 3.149 0.002 0.006", "C -1.573 -2.728 0.006", "C 1.574 -2.728 0.006", "C -3.149 0.002 0.006", "C -1.576 2.727 0.006", "C -1.577 -0.911 -2.582", "C 0.000 1.822 -2.582", "C 1.578 -0.911 -2.583", "C 1.577 0.911 2.594", "C 0.000 -1.821 2.594", "C -1.578 0.911 2.594"], "at_the_reference": ["Si 0.000 0.000 0.000", "Si 0.000 -2.014 0.741", "Si 1.744 1.006 0.741", "Si -1.744 1.007 0.741", "Si 0.000 0.000 -2.147", "C 1.578 -0.911 -2.565", "C -1.577 -0.911 -2.565", "C 0.000 1.821 -2.565", "C 1.576 2.726 0.022", "C 3.149 0.000 0.021", "C -1.573 -2.728 0.022", "C 1.574 -2.728 0.021", "C -3.149 0.001 0.021", "C -1.575 2.727 0.022", "Si 0.000 0.000 3.162", "C 0.000 -1.821 2.612", "C 1.578 0.911 2.612", "C -1.578 0.911 2.612"]}, "run_times": ["r²SCAN relaxation of the perfect crystal, in VASP (8 atoms): 614 s on 16 vCPUs (AMD EPYC).", "r²SCAN relaxation of a fault, with single points of it and of the perfect crystal, in VASP (24 atoms): 540 s on 32 vCPUs (AMD EPYC).", "a search of a guest's sites and forms on the learned potential PET-MAD (288 atoms): 296 s on 16 vCPUs (AMD EPYC).", "r²SCAN runs of the wide cell without a guest, in VASP, 2 runs (288 atoms): 913 to 5,371 s each on 32 vCPUs (AMD EPYC, Intel Xeon).", "r²SCAN relaxation and single point of a guest at one site, in VASP, 6 runs (288 atoms): 2,825 to 5,056 s each on 32 vCPUs (AMD EPYC, Intel Xeon).", "HSE06 single points on r²SCAN's structures, in VASP, 4 runs (288 atoms): 1,697 to 2,837 s each on 32 vCPUs (AMD EPYC, Intel Xeon).", "PBEsol search for the perfect crystal's volume, in VASP (8 atoms): 41 s on 16 vCPUs (AMD EPYC).", "PBEsol single points on r²SCAN's structures, in VASP, 4 runs (288 atoms): 390 to 624 s each on 32 vCPUs (AMD EPYC)."]}